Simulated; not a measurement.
{"formula": "V15Ru", "space_group": "Pm-3m", "property": "Bader charges", "method": {"name": "r²SCAN, with Bader's analysis of the density", "program": "our DFT code", "known_error": "In our tests on over 100 crystals, our DFT code's and VASP's mean charges of an element differed by 0.01 e in the median, and by about 0.3 e at most, in perchlorates, where our DFT code's match a calculation with all the electrons."}, "notes": ["Sites are numbered by element in the order of the structure's list, and are given only where an element's atoms differ by 0.05 e or more.", "A Bader charge is not an oxidation state: in a salt it's usually smaller, and in an alloy it also counts how the atoms share the space.", "Our own script averages the atoms' charges, and gives any maximum of the density on a bond between two like atoms of a non-metal or metalloid to those atoms.", "Electrons between the atoms, as in an electride, count as an atom's unless the density has a maximum there.", "The remaining notes are on the crystal's structure and ground state.", "r²SCAN can give a metal moments that are too large, or that the real one lacks, and can choose the wrong order."], "caution": "The crystal's structure or ground state is in some doubt; see the notes after the results.", "values": {"mean_charges_e": {"V": 0.12, "Ru": -1.82}, "charges_of_unlike_sites_e": {"V1": -0.01, "V2": 0.16, "V3": 0.02, "V4": 0.16}, "mean_basin_volumes_Å3": {"V": 12.8, "Ru": 20.2}}, "structure": {"cell": {"a": 5.967}, "sites": [["V", "1a", 0, 0, 0], ["V", "3c", 0, 0.5, 0.5], ["V", "3d", 0.5, 0, 0], ["V", "8g", 0.2498, 0.2498, 0.2498], ["Ru", "1b", 0.5, 0.5, 0.5]], "relaxed_in": "r²SCAN", "starting_structure": "a guess, made by putting other elements into another crystal's structure, and relaxing or resizing it with learned potentials"}, "ground_state": {"method": "r²SCAN", "program": "our DFT code", "energy_above_hull_meV_per_atom": 0, "magnetic_order": "ferromagnetic", "kind_of_order_is_decided_in_this_method": false}, "notes_on_the_results": {"notes": ["The remaining notes are on the crystal's structure and ground state.", "The magnetic order is undecided, since the lowest states are too close to rank with confidence."]}, "run_times": {"this_property": ["Our DFT code, r²SCAN single point with Bader charges (16 atoms, 1,024 k-points, spin-polarised): 88 s on 16 vCPUs (AMD EPYC)."]}}